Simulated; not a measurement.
{"series": "Adsorption of trimethylsilyl compounds, Me3SiX, on Si(100)-(2×1), with one Cl on each dimer atom, beyond DFT", "what_changes": "the group X", "about": "These values are gathered from the members' own records, and the series may have further members that aren't given here. A pair of members is compared in the methods that have both. The methods disagree on it if two put it in opposite orders, each by more than any stated margin, and it's otherwise too close to tell if one is within that margin. Signs are counted likewise. A percentage is null where the mean size is within the margin. Agreement between methods doesn't show that they're right.", "quantities": [{"quantity": "adsorption energy, in eV", "methods_and_checks": ["Plane-wave PAW DFT, with one adsorbate in a periodic slab's cell. A learned potential proposed the poses, r²SCAN+rVV10 relaxed the best, and the other functionals took its lowest structure, which they relaxed again on metals and left as it was elsewhere, so another form may be lower in them. Each value is for the lowest structure found in which the adsorbate stays whole, counted from the clean slab and the free adsorbate, and is negative for binding. A member that reacted in every start, or in effect in its lowest structure, is missing. Reactions weren't searched for and no barrier was calculated, so a member with no remark on a lower product may be only metastable too. Members can also differ in their cell, as each one's coverage shows, and unlike surfaces in their slab's thickness and in how fully they're ended. The methods beyond DFT are single points on r²SCAN+rVV10's structures. The RPA takes the whole slab and PBEsol's orbitals, and rSE adds renormalised single excitations. A CCSD(T)-corrected value is RPA+rSE's on the slab, or failing that r²SCAN+rVV10's, plus CCSD(T)'s difference from it on a capped cluster."], "members": [{"member": "SiMe3Cl", "note": "0.8 per nm²; no bond to the surface; in r²SCAN+rVV10 its class is unchecked against measurements; in CCSD(T) its class is unchecked against measurements", "CCSD(T)-corrected": -0.29, "RPA+rSE": -0.29, "RPA": -0.24, "r²SCAN+rVV10": -0.3, "rev-vdW-DF2": -0.28, "RPBE-D3": -0.29, "HSE06-D3": -0.36, "ωB97M-V": -0.34}, {"member": "SiMe3(OMe)", "note": "0.8 per nm²; no bond to the surface; in r²SCAN+rVV10 its class is unchecked against measurements; in CCSD(T) its class is unchecked against measurements", "CCSD(T)-corrected": -0.36, "RPA+rSE": -0.37, "RPA": -0.28, "r²SCAN+rVV10": -0.36, "rev-vdW-DF2": -0.33, "RPBE-D3": -0.34, "HSE06-D3": -0.4, "ωB97M-V": -0.4}, {"member": "SiMe3(NMe2)", "note": "0.8 per nm²; no bond to the surface; in r²SCAN+rVV10 its class is unchecked against measurements; in CCSD(T) its class is unchecked against measurements", "CCSD(T)-corrected": -0.49, "RPA+rSE": -0.51, "RPA": -0.32, "r²SCAN+rVV10": -0.47, "rev-vdW-DF2": -0.44, "RPBE-D3": -0.43, "HSE06-D3": -0.49, "ωB97M-V": -0.5}], "agreement": {"margin": 0.05, "all methods": {"on_each_member's_sign": {"agree": 3, "disagree": 0}, "on_each_pair's_order": {"agree": 1, "disagree": 0, "too_close_to_tell": 2}}, "RPA+rSE against CCSD(T)-corrected": {"on_each_member's_sign": {"agree": 3, "disagree": 0}, "on_each_pair's_order": {"agree": 3, "disagree": 0}, "mean_difference": -0.01, "mean_absolute_difference_as_percent_of_the_mean_size": 2.6, "mean_absolute_difference_in_changes_between_members_as_percent_of_their_mean_size": 10.0}, "RPA against CCSD(T)-corrected": {"on_each_member's_sign": {"agree": 3, "disagree": 0}, "on_each_pair's_order": {"agree": 1, "disagree": 0, "too_close_to_tell": 2}, "mean_difference": 0.1, "mean_absolute_difference_as_percent_of_the_mean_size": 26.3, "mean_absolute_difference_in_changes_between_members_as_percent_of_their_mean_size": 60.0}, "r²SCAN+rVV10 against CCSD(T)-corrected": {"on_each_member's_sign": {"agree": 3, "disagree": 0}, "on_each_pair's_order": {"agree": 3, "disagree": 0}, "mean_difference": 0.00333, "mean_absolute_difference_as_percent_of_the_mean_size": 2.6, "mean_absolute_difference_in_changes_between_members_as_percent_of_their_mean_size": 15.0}, "rev-vdW-DF2 against CCSD(T)-corrected": {"on_each_member's_sign": {"agree": 3, "disagree": 0}, "on_each_pair's_order": {"agree": 2, "disagree": 0, "too_close_to_tell": 1}, "mean_difference": 0.03, "mean_absolute_difference_as_percent_of_the_mean_size": 7.9, "mean_absolute_difference_in_changes_between_members_as_percent_of_their_mean_size": 20.0}, "RPBE-D3 against CCSD(T)-corrected": {"on_each_member's_sign": {"agree": 3, "disagree": 0}, "on_each_pair's_order": {"agree": 2, "disagree": 0, "too_close_to_tell": 1}, "mean_difference": 0.0267, "mean_absolute_difference_as_percent_of_the_mean_size": 7.0, "mean_absolute_difference_in_changes_between_members_as_percent_of_their_mean_size": 30.0}, "HSE06-D3 against CCSD(T)-corrected": {"on_each_member's_sign": {"agree": 3, "disagree": 0}, "on_each_pair's_order": {"agree": 2, "disagree": 0, "too_close_to_tell": 1}, "mean_difference": -0.0367, "mean_absolute_difference_as_percent_of_the_mean_size": 9.6, "mean_absolute_difference_in_changes_between_members_as_percent_of_their_mean_size": 35.0}, "ωB97M-V against CCSD(T)-corrected": {"on_each_member's_sign": {"agree": 3, "disagree": 0}, "on_each_pair's_order": {"agree": 3, "disagree": 0}, "mean_difference": -0.0333, "mean_absolute_difference_as_percent_of_the_mean_size": 8.8, "mean_absolute_difference_in_changes_between_members_as_percent_of_their_mean_size": 20.0}}}]}